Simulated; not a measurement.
{"material": "Cmcm TiSi₂(010) on Ibam Ba₂ZnBi₂(010)", "family": "metals on semiconductors and insulators", "design": {"substrate": "Ba2ZnBi2", "film": "TiSi2 Cmcm", "fit": 1}, "method": "One abrupt interface between two stoichiometric slabs in vacuum, at 0 K, with the film strained to the substrate. Indices are on the axes of each space group's standard setting. Each crystal was relaxed beforehand in r²SCAN+rVV10 in VASP. The learned potential PET-MAD ranked its faces and endings, and with D3 chose the arrangement, and but for magnetic metals and some other magnets set the film's thinning and inner displacements and each slab's far face, which DFT holds as they are. r²SCAN+rVV10 in our DFT code (PAW, 480 eV, dipole correction) relaxed up to 6 Å on each side of the interface, and the same atoms of each slab alone, for up to three pairs of endings. The values are those of the pair with the highest work of separation less the cost of its two cuts, which is the potential's less what the bare slabs gain in DFT. That pair's bare film is then compared, by its shape, with a table, made once beforehand, of the substrates that this library's calculations relaxed for the same cut of its face. Here the most like of them lies clearly above the lowest in a cell that tiles this one, of those with no more paired anions. So the film is also started from that lowest slab, strained to fit, and relaxed and run in the same way as the search's. It ends 0.29 J/m² lower, so the work of separation, the film's bare levels and the dipole are that film's. Band edges are those of the unstrained bulk crystals in HSE06, plus any spin–orbit shift, lined up by the atoms' potentials in each slab's middle, and followed to the interface along any field there. The spin–orbit shifts of Ba₂ZnBi₂ are HSE06's own, on that build. They're how far the whole zone's edges move, against the mean potential, when the coupling is turned on.", "check_against_measurements": {"summary": "The barriers were compared with published measurements on 249 pairs, whatever face was measured and with a pair's two barriers related by its measured gap, and were 0.45 eV off for electrons and 0.53 for holes (root mean square), with the largest misses on wide gaps. Their differences between two substrates under one metal beat predicting none, though for electrons only narrowly without the gaps of over 5 eV, but those between two metals on one substrate didn't: they were 0.44 eV off against 0.38, though 70% of those measured at 0.2 eV or more had the right sign. The works were compared with those of 62 pairs, mostly from liquid drops on ceramics or glass and then raised by 28% (the median by which the solid metals' calculated surface energies exceed their liquids' measured surface tensions), and were 0.76 J/m² too high on average, most of all on nitrides, SiC and diamond, and their differences were worse than predicting none (1.04 against 0.54 J/m²). The dipole is unchecked. Where two metals' barriers were calculated to differ by 0.65 eV or more, the measured difference was typically a third of that, so a ranking of metals is the calculation's, and may not hold in real contacts. The 25 electron barriers that were calculated at 0.6 eV or less, with 1.5 eV or more for holes, were 0.5 eV too low on average. About a fifth of the library was added after this comparison: most of its magnets, ordered alloys and semimetals, every crystal of over 24 atoms, and those with Pr, Nd or a noble gas. Eleven electron barriers with those metals, seven of them Cr's, were then 0.77 eV off, or 0.43 without Cr on BN, which was 2.2 eV too low. Three more were stopped unfinished.", "properties": {"electron barrier": {"bar": "missed, with an error in a change of substrate of 0.63 eV, against a bar of 0.40 and 1.31 for predicting no change", "least_change_taken_as_resolved": "0.65 eV"}, "hole barrier": {"bar": "missed, with an error in a change of substrate of 0.80 eV, against a bar of 0.40 and 1.71 for predicting no change", "least_change_taken_as_resolved": "0.8 eV"}}, "failed": {"a barrier's change between two metals on one substrate": "an error of 0.44 eV, against a bar of 0.40 and 0.38 for predicting no change", "work of separation": "an error in a change of 1.04 J/m², against a bar of 0.45 and 0.54 for predicting no change"}}, "known_limit": "Against measurements of liquid metals on crystals with a gap, this method's works of separation did worse than predicting no change. They are those of ideal, clean faces, and can be many times the measured ones, above all on diamond, SiC and nitrides. Our DFT code often warns that a k-mesh, which is shifted off Γ, lacks the crystal's symmetry. For 107 bulk crystals with that warning, the HSE06 gaps were within 0.1 eV of VASP's. Its effect on the slabs is untested.", "warnings": ["Nothing tests how far the two crystals would react in time, or whether this interface could be grown. Other faces, endings or oxygen contents can give very different values."], "caution": "Some of these results are doubtful; see the notes after them.", "substrate": {"formula": "Ba2ZnBi2", "space_group": "Ibam", "lattice_lengths_A": [7.304, 14.387, 7.094], "face": "(010)", "cells_in_the_ending": 1, "outer_planes_before_relaxing": "Ba₂, Bi₂ at 0.3 Å, Zn₂ at 1.9 Å", "on_the_relaxed_bare_face": "each element's outermost atom lies at a depth of 0.0 Å for Ba, 0.2 Å for Bi and 1.9 Å for Zn", "hse06_gap_eV": null, "r2scan_rvv10_gap_without_spin_orbit_coupling_eV": 0.37, "spin_orbit_coupling_included": true, "bare_ionisation_energy_eV": null, "bare_electron_affinity_eV": null}, "film": {"formula": "TiSi2", "space_group": "Cmcm", "lattice_lengths_A": [3.522, 13.501, 3.563], "face": "(010)", "cells_in_the_ending": 1, "outer_planes_before_relaxing": "Si₂, Ti at 2.0 Å, Si at 2.6 Å", "on_the_relaxed_bare_face": "each element's outermost atom lies at a depth of 0.0 Å for Si and 2.9 Å for Ti", "note": "The lattice lengths are the unstrained crystal's, and the bare levels the strained film's.", "bare_work_function_eV": 4.94}, "fit": "4 cells of TiSi₂(010) on 1 of Ba₂ZnBi₂(010), with [100] along [001], in 51.8 Å² and 88 atoms; the film is strained by +2.5% and +0.7% in the plane and −0.6% along its normal", "values": {"electron_barrier_eV": null, "hole_barrier_eV": null, "work_of_separation_J_per_m2": 0.84, "shortest_distance_across_A": 3.32, "interface_dipole_eV": null}, "standard_errors": {"electron_barrier_eV": null, "hole_barrier_eV": null, "interface_dipole_eV": null}, "definitions": {"electron_barrier_eV": "The substrate's conduction edge less the Fermi level.", "hole_barrier_eV": "The Fermi level less the substrate's valence edge.", "work_of_separation_J_per_m2": "The energy to part the interface into two relaxed slabs, with the film still strained.", "shortest_distance_across_A": "The shortest distance between an atom of the substrate and one of the film.", "interface_dipole_eV": "How far joining raises the film's levels against the substrate's, from where a common vacuum level puts them.", "standard_errors": "Rough allowances for tied endings, a field in a slab, charge in r²SCAN's bands or a semimetal's gap on the k-mesh. They aren't statistical, and leave out the method's own error."}, "search": ["the learned potential PET-MAD, with D3's dispersion, relaxed 30 placings of 3 pairs of endings, and has a work of separation of 1.06 J/m² for this one, against its own bare slabs", "Ba₂ZnBi₂ ends, before relaxing and in one cell of its face, in Ba₂, Bi₂ at 0.3 Å, Zn₂ at 1.9 Å", "TiSi₂ ends, before relaxing and in one cell of its face, in Si₂, Ti at 2.0 Å, Si at 2.6 Å"], "other_endings": null, "bonding": "shortest distance across 3.32 Å (Si–Ba, the film's atom first); contacts within 1.17 times their covalent radii and 0.7 Å of both atoms' shortest: Si–Ba 15.4 per nm² at 3.32–3.55 Å", "structure": {"cell_A": [[7.094, 0.0, 0.0], [0.0, 7.304, 0.0], [0.0, 0.0, 53.76]], "symbols": "Ba Ba Bi Bi Zn Zn Bi Bi Ba Ba Ba Ba Bi Bi Zn Zn Bi Bi Ba Ba Ba Ba Bi Bi Zn Zn Bi Bi Ba Ba Ba Ba Bi Bi Zn Zn Bi Bi Ba Ba Ti Si Si Ti Si Si Ti Si Si Ti Si Si Ti Si Si Ti Si Si Ti Si Si Ti Si Si Ti Si Si Ti Si Si Ti Si Si Ti Si Si Ti Si Si Ti Si Si Ti Si Si Ti Si Si", "substrate_atoms": 40, "positions_from_the_learned_potential_A": [[3.54, 5.75, 7.21], [0.0, 1.57, 7.22], [7.09, 5.17, 7.47], [3.55, 2.15, 7.47], [5.32, 3.66, 9.12], [1.77, 3.66, 9.13], [0.0, 2.12, 10.72], [3.55, 5.18, 10.72], [3.55, 1.51, 11.08], [0.0, 5.79, 11.08], [7.09, 2.14, 14.37], [3.55, 5.16, 14.37], [3.55, 1.53, 14.7], [0.0, 5.78, 14.7], [1.77, 0.0, 16.32], [5.32, 0.0, 16.32], [3.55, 5.78, 17.95], [7.09, 1.53, 17.95], [0.0, 5.16, 18.27], [3.55, 2.14, 18.27], [3.55, 5.79, 21.57], [7.09, 1.51, 21.57], [0.0, 5.18, 21.89], [3.55, 2.12, 21.89], [5.32, 3.65, 23.52], [1.77, 3.65, 23.52], [7.09, 2.12, 25.14], [3.55, 5.18, 25.14], [3.55, 1.51, 25.46], [0.0, 5.79, 25.46], [7.09, 2.12, 28.76], [3.54, 5.17, 28.76], [3.54, 1.52, 29.09], [7.09, 5.77, 29.1], [1.76, 7.29, 30.78], [5.31, 7.29, 30.78], [3.54, 5.9, 32.5], [7.08, 1.38, 32.5], [7.08, 5.05, 32.58], [3.53, 2.23, 32.58], [1.77, 3.64, 46.55], [3.54, 1.81, 46.36], [3.54, 3.64, 44.65], [1.77, 1.81, 44.02], [1.77, 3.64, 42.08], [3.54, 1.81, 42.06], [3.54, 3.64, 40.09], [1.76, 1.81, 39.5], [5.31, 3.64, 37.94], [3.54, 1.81, 37.45], [3.54, 3.63, 35.51], [1.8, 1.81, 35.4], [1.77, 7.29, 46.55], [3.54, 5.46, 46.36], [3.54, 7.29, 44.65], [1.77, 5.46, 44.02], [1.77, 7.29, 42.08], [3.54, 5.46, 42.06], [3.54, 7.29, 40.09], [1.78, 5.47, 39.5], [5.31, 7.29, 37.93], [3.54, 5.5, 37.31], [3.54, 0.01, 35.28], [1.73, 5.47, 35.4], [5.31, 3.64, 46.55], [7.09, 1.81, 46.36], [7.09, 3.64, 44.65], [5.32, 1.81, 44.02], [5.32, 3.64, 42.08], [7.09, 1.81, 42.06], [7.09, 3.64, 40.09], [5.32, 1.81, 39.51], [1.77, 3.64, 37.94], [7.09, 1.78, 37.31], [7.09, 3.65, 35.51], [5.28, 1.81, 35.4], [5.31, 7.29, 46.55], [7.09, 5.46, 46.36], [7.09, 7.29, 44.65], [5.32, 5.46, 44.02], [5.32, 7.29, 42.08], [7.09, 5.46, 42.06], [7.09, 7.29, 40.09], [5.31, 5.46, 39.51], [1.77, 7.29, 37.92], [7.09, 5.46, 37.45], [7.09, 7.27, 35.28], [5.35, 5.48, 35.4]], "relaxed_positions_A": [[3.54, 5.75, 7.21], [0.0, 1.57, 7.22], [7.09, 5.17, 7.47], [3.55, 2.15, 7.47], [5.32, 3.66, 9.12], [1.77, 3.66, 9.13], [0.0, 2.12, 10.72], [3.55, 5.18, 10.72], [3.55, 1.51, 11.08], [0.0, 5.79, 11.08], [7.09, 2.14, 14.37], [3.55, 5.16, 14.37], [3.55, 1.53, 14.7], [0.0, 5.78, 14.7], [1.77, 0.0, 16.32], [5.32, 0.0, 16.32], [3.55, 5.78, 17.95], [7.09, 1.53, 17.95], [0.0, 5.16, 18.27], [3.55, 2.14, 18.27], [3.55, 5.79, 21.57], [7.09, 1.51, 21.57], [0.0, 5.18, 21.89], [3.55, 2.12, 21.89], [5.32, 3.65, 23.52], [1.77, 3.65, 23.52], [7.09, 2.12, 25.14], [3.55, 5.18, 25.14], [3.55, 1.51, 25.46], [0.0, 5.79, 25.46], [7.09, 2.11, 28.75], [3.54, 5.19, 28.75], [3.54, 1.52, 29.04], [7.09, 5.77, 29.04], [1.77, 7.3, 30.72], [5.32, 7.3, 30.72], [3.54, 5.81, 32.38], [7.09, 1.48, 32.38], [7.09, 5.13, 32.52], [3.54, 2.16, 32.52], [1.76, 3.64, 46.63], [3.54, 1.82, 46.45], [3.54, 3.64, 44.74], [1.77, 1.81, 44.11], [1.77, 3.64, 42.16], [3.54, 1.82, 42.14], [3.54, 3.64, 40.17], [1.76, 1.81, 39.59], [5.31, 3.64, 38.03], [3.54, 1.82, 37.54], [3.54, 3.57, 35.53], [1.83, 1.81, 35.39], [1.76, 7.29, 46.63], [3.54, 5.47, 46.45], [3.54, 7.29, 44.74], [1.77, 5.46, 44.11], [1.77, 7.29, 42.16], [3.54, 5.47, 42.14], [3.54, 7.29, 40.17], [1.78, 5.47, 39.59], [5.31, 7.29, 38.01], [3.54, 5.48, 37.38], [3.54, 0.05, 35.38], [1.71, 5.48, 35.39], [5.31, 3.64, 46.63], [7.09, 1.82, 46.45], [7.09, 3.64, 44.74], [5.31, 1.81, 44.11], [5.31, 3.64, 42.16], [7.09, 1.82, 42.14], [7.09, 3.64, 40.17], [5.32, 1.81, 39.59], [1.77, 3.64, 38.03], [7.09, 1.8, 37.38], [7.09, 3.71, 35.53], [5.25, 1.81, 35.39], [5.31, 7.29, 46.63], [7.09, 5.47, 46.45], [7.09, 7.29, 44.74], [5.31, 5.46, 44.11], [5.31, 7.29, 42.16], [7.09, 5.47, 42.14], [7.09, 7.29, 40.17], [5.3, 5.47, 39.59], [1.77, 7.29, 38.01], [7.09, 5.47, 37.54], [7.09, 7.23, 35.38], [5.38, 5.48, 35.39]], "largest_force_eV_per_A": 0.03}, "notes_on_the_results": {"warnings": ["Over the whole zone, and with spin–orbit coupling, HSE06 leaves Ba₂ZnBi₂ next to no gap, so it has no band edges to line up.", "Alone, the slab of TiSi₂ has rearranged, moving an atom of Si by 2.1 Å. Its bare levels are that slab's, and the work is measured against it.", "The joined cell is the search's own, and wasn't started again from the lower bare film, so it may not be the lowest. A lower one would have a higher work, and could have another line-up and dipole.", "The comparison with measurements had each search's own bare slabs and joined cell, so it doesn't test a work that is found this way."], "why_null": "Values of hse06_gap_eV, bare_ionisation_energy_eV, bare_electron_affinity_eV, electron_barrier_eV, hole_barrier_eV, other_endings and interface_dipole_eV that aren't known to be sound are left out."}, "run_times": ["structure search with the learned potential PET-MAD and D3 (88 atoms): 127 s on 16 vCPUs (Intel Xeon).", "r²SCAN+rVV10 potentials and edges of a bulk crystal in our DFT code (10 atoms): 13 s on 16 vCPUs (AMD EPYC).", "HSE06 band edges of a bulk crystal in our DFT code (10 atoms): 21 s on 16 vCPUs (AMD EPYC).", "r²SCAN+rVV10 relaxation of a slab in our DFT code, 7 runs (40 to 88 atoms): 36 to 165 s each on 16 vCPUs (AMD EPYC).", "r²SCAN+rVV10 single point of a slab in our DFT code, 7 runs (40 to 88 atoms): 31 to 344 s each on 16 vCPUs (AMD EPYC, Intel Xeon).", "r²SCAN+rVV10 relaxation of the film that starts from the table's slab in our DFT code (48 atoms): 94 s on 16 vCPUs (Intel Xeon).", "r²SCAN+rVV10 single point of the film that starts from the table's slab in our DFT code (48 atoms): 98 s on 16 vCPUs (Intel Xeon).", "HSE06 band edges of Ba₂ZnBi₂, at listed points and over the zone, in our DFT code (10 atoms): 18 s on 16 vCPUs (AMD EPYC).", "HSE06 band edges of Ba₂ZnBi₂ over the zone, without and with spin–orbit coupling, each started from r²SCAN, in our DFT code (10 atoms): 256 s on 16 vCPUs (Intel Xeon)."]}